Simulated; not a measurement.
{"formula": "Pd8Sb2S", "space_group": "C2/m", "property": "orbital make-up of the electronic states", "method": {"name": "r²SCAN, with Löwdin's projections of the states", "program": "our DFT code", "known_error": "In our tests on 61 crystals, our DFT code and VASP agreed within 0.05 eV on a centre and 1 point on a share nine times in ten, but another choice of orbitals often changes a share by 10 to 60% of itself, and typically moves a centre by 0.1 eV, or by 0.3 for an early metal's d and 0.7 for a metal's p."}, "notes": ["Our DFT code projects the states on free atoms' orbitals, made orthogonal by Löwdin's method, and our own script averages over energy, so counts and shares are approximate.", "A shell's centre is the mean energy of the middle 80% of its filled states, over all its element's atoms, and its marks are the means around their 10% and 90% points. Its count includes its share of the bonds, so a formally empty shell has one too.", "Energies are from the Fermi level, and states are counted down to −12 eV, or −17 for Sb 5s, Sb 5p and S 3p. A shell may have gaps between its marks, so its centre is a mean and needn't be a level. Weight in a distant band can pull a mark far out, and the centre too.", "Densities of states are of both spins, and are converged to about 5%, except beside narrow peaks and in dips. Those at the Fermi level are averaged over about 0.1 eV, so beside a steep edge they take in its tail.", "The rest of the states lies in shells that aren't named, such as most elements' outer s, or in no orbital, as between the atoms. Most metals' empty p shells aren't projected on, so their neighbours' counts and shares take in part of that weight.", "These states are calculated without spin–orbit coupling, which would split Sb 5p."], "caution": "The crystal's structure or ground state is in some doubt; see the notes after the results.", "values": {"filled_shells": {"Pd 4d": {"electrons_per_atom": 9.3, "centre_eV": -3.05, "lower_mark_eV": -5.2, "upper_mark_eV": -1.4}, "Sb 5s": {"electrons_per_atom": 1.5, "centre_eV": -10.54, "lower_mark_eV": -11.5, "upper_mark_eV": -3.5}, "Sb 5p": {"electrons_per_atom": 3.2, "centre_eV": -4.7, "lower_mark_eV": -6.4, "upper_mark_eV": -1.0}, "S 3p": {"electrons_per_atom": 4.4, "centre_eV": -5.94, "lower_mark_eV": -7.2, "upper_mark_eV": -1.1}}, "states_at_the_fermi_level_per_eV_per_atom": 0.35, "mean_states_per_eV_per_atom_in_ranges_from_the_fermi_level": {"−1.5 to 0 eV": 0.68, "−0.3 to 0 eV": 0.39, "0 to 0.3 eV": 0.41, "0 to 1.5 eV": 0.43}, "shares_at_the_fermi_level_percent": {"Pd 4d": 55, "Sb 5p": 18, "S 3p": 9, "Sb 5s": 5, "the rest": 13}, "states_at_the_fermi_level_per_eV_per_atom_of_its_element": {"Pd 4d": 0.27, "Sb 5s": 0.092, "Sb 5p": 0.36, "S 3p": 0.35}}, "structure": {"cell": {"a": 14.618, "b": 4.428, "c": 5.929, "beta": 110.95}, "sites": [["Pd", "4i", 0.1037, 0, 0.4087], ["Pd", "4i", 0.1517, 0, 0.9342], ["Pd", "4i", 0.3022, 0, 0.7404], ["Pd", "4i", 0.4851, 0, 0.2228], ["Sb", "4i", 0.3239, 0, 0.3176], ["S", "2a", 0, 0, 0]], "relaxed_in": "r²SCAN", "starting_structure": "a guess, made by putting other elements into a known structure and scaling its cell"}, "ground_state": {"method": "r²SCAN", "program": "our DFT code", "energy_above_hull_meV_per_atom": 72, "magnetic_order": "none"}, "notes_on_the_results": {"notes": ["Within 1.5 eV of the Fermi level the density of states, per eV and atom and averaged over about 0.1 eV, is highest (1.69) at the lower end of that range. Within 1.5 eV of the Fermi level it is lowest (0.30) at the upper end of that range.", "The remaining notes are on the crystal's structure and ground state.", "The crystal's relaxation moved far from the starting structure."]}, "run_times": {"this_property": ["Our DFT code, r²SCAN single point with density of states (11 atoms, 567 k-points, 3,072-point k-mesh for the density of states): 79 s on 16 vCPUs (AMD EPYC)."]}}